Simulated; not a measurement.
{"formula": "Ba3Pd3Al", "space_group": "Cmcm", "property": "orbital make-up of the electronic states", "method": {"name": "r²SCAN, with Löwdin's projections of the states", "program": "our DFT code", "known_error": "In our tests on 61 crystals, our DFT code and VASP agreed within 0.05 eV on a centre and 1 point on a share nine times in ten, but another choice of orbitals often changes a share by 10 to 60% of itself, and typically moves a centre by 0.1 eV, or by 0.3 for an early metal's d and 0.7 for a metal's p."}, "notes": ["Our DFT code projects the states on free atoms' orbitals, made orthogonal by Löwdin's method, and our own script averages over energy, so counts and shares are approximate.", "A shell's centre is the mean energy of the middle 80% of its filled states, over all its element's atoms, and its marks are the means around their 10% and 90% points. Its count includes its share of the bonds, so a formally empty shell has one too.", "Energies are from the Fermi level, and states are counted down to −12 eV, or −17 for Ba 5p and Al 3p. A shell may have gaps between its marks, so its centre is a mean and needn't be a level. Weight in a distant band can pull a mark far out, and the centre too.", "Densities of states are of both spins, and are converged to about 5%, except beside narrow peaks and in dips. Those at the Fermi level are averaged over about 0.1 eV, so beside a steep edge they take in its tail.", "The rest of the states lies in shells that aren't named, such as most elements' outer s, or in no orbital, as between the atoms. Most metals' empty p shells aren't projected on, so their neighbours' counts and shares take in part of that weight.", "The empty d shell of Ba is projected on for the shares, and not for the counts.", "The d shell of Ba is wide enough to take in part of the neighbours' states, so its weight at the Fermi level can be too high.", "These states are calculated without spin–orbit coupling, which would split Ba 5p."], "values": {"filled_shells": {"Ba 5p": {"electrons_per_atom": 6.0, "centre_eV": -13.95, "lower_mark_eV": -14.3, "upper_mark_eV": -13.7}, "Pd 4d": {"electrons_per_atom": 9.6, "centre_eV": -2.83, "lower_mark_eV": -3.7, "upper_mark_eV": -2.1}, "Al 3p": {"electrons_per_atom": 2.4, "centre_eV": -2.14, "lower_mark_eV": -5.0, "upper_mark_eV": -0.2}}, "states_at_the_fermi_level_per_eV_per_atom": 0.61, "mean_states_per_eV_per_atom_in_ranges_from_the_fermi_level": {"−1.5 to 0 eV": 0.43, "−0.3 to 0 eV": 0.7, "0 to 0.3 eV": 0.57, "0 to 1.5 eV": 0.7}, "shares_at_the_fermi_level_percent": {"Ba 5d": 46, "Al 3p": 20, "Pd 4d": 15, "the rest": 19}, "states_at_the_fermi_level_per_eV_per_atom_of_its_element": {"Ba 5d": 0.65, "Pd 4d": 0.22, "Al 3p": 0.88}}, "structure": {"cell": {"a": 4.329, "b": 12.026, "c": 15.24}, "sites": [["Ba", "4c", 0, 0.002, 0.25], ["Ba", "8f", 0, 0.2759, 0.1069], ["Pd", "4c", 0, 0.6911, 0.25], ["Pd", "8f", 0, 0.4396, 0.5786], ["Al", "4a", 0, 0, 0]], "relaxed_in": "r²SCAN", "starting_structure": "a guess, made by putting other elements into a known structure and scaling its cell"}, "ground_state": {"method": "r²SCAN", "program": "our DFT code", "energy_above_hull_meV_per_atom": 52, "magnetic_order": "none"}, "notes_on_the_results": {"notes": ["Within 1.5 eV of the Fermi level the density of states, per eV and atom and averaged over about 0.1 eV, is highest (1.10) at the upper end of that range. Within 1.5 eV of the Fermi level it is lowest (0.18) at −1.30 eV."]}, "run_times": {"this_property": ["Our DFT code, r²SCAN single point with density of states, 2 runs (14 atoms, 243 k-points, 1,280-point k-mesh for the density of states): 77 s to 2.2 min each on 16 vCPUs (Intel Xeon).", "Of these, the runs added for the analysis of the shells (methods run: r²SCAN) used 21 vCPU-minutes.", "Of these, the runs added for the analysis of the Fermi level (methods run: r²SCAN) used 35 vCPU-minutes.", "A calculation may also rest on runs that weren't added for it."]}}